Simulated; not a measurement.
{"reaction": "ZrF4 + SiCl3 → ZrF3 + SiCl3F", "what": "Abstraction in the gas: SiCl3 takes F from Zr.", "about": "One reaction of two uncharged molecules in the gas. The first is a precursor for atomic layer or chemical vapour deposition, a fragment of one or the product of its earlier exchanges, and the other a co-reactant, etchant, by-product or radical that it may meet. Such reactions run where doses overlap, and are only analogues of those on a surface. The reaction was listed by rule, so the same pair may react faster in another way, and its molecules may never have been made. Each is taken as a monomer, though some, such as BH3 and many of Al's, dimerise. Formulas show which atoms are joined, and no multiple bonds.", "method": {"program": "PySCF 2.15.1, in Gaussian basis sets with density fitting. Elements beyond Kr have scalar-relativistic core potentials, and lighter ones no relativity.", "search": "The learned potential OrbMol-v2 searched each molecule's shapes, conformers and spins. It sought the path from random guesses with the bonds half made, and by drawing the free molecules together, and followed each saddle down on both sides. Isomers of one complex are taken to interconvert freely.", "structures": "The lowest few forms of each molecule and the lowest path's saddles were relaxed in ωB97X-D3(BJ), in def2-TZVP with def2-SVP on C and H. So were that path's intermediates, and the reactants' complex and the deepest one where the potential binds them by over 34 kJ/mol, in one whole spin. That functional also gave the harmonic vibrations (by finite differences), the dipoles, the Mayer bond orders and the Hirshfeld charges, whose free atoms are spherical, spin-restricted Hartree–Fock ones.", "energies": "Single points on those structures in def2-TZVPD, with no counterpoise correction. ωB97M-V is the main method, and each molecule has the spin that is lowest in it. Open shells are unrestricted, and so is a singlet saddle, pair's complex or molecule with a partly filled d shell, where ωB97X-D3(BJ) finds that lower. Those states were tested for stability only in that functional, from which the others start. The d⁰ molecules of Cr, Ru and Os were tested too, unless a doubt says otherwise, but are taken as open shells only where all four functionals prefer that by 8 kJ/mol or more, since exact exchange favours it. Other singlet molecules are restricted and untested. r²SCAN has no exact exchange, and usually puts barriers too low. Spin–orbit coupling is left out, but for the levels of free O, OH and halogen atoms, which are from separate first-order PBE0 runs in our DFT code.", "CCSD(T)": "On restricted Hartree–Fock orbitals with a frozen core, in def2-TZVPP, plus MP2's change on going to def2-QZVPP. It isn't extrapolated to a complete basis. Transition metals' outer s and p shells, and the d shells of Ga to Br and In to I, are correlated in these valence bases with no counterpoise correction, which overbinds their saddles and complexes (by up to 26 kJ/mol, or 39%, in a few tests in MP2).", "thermal_terms": "Ideal gases at 1 bar, of rigid rotors with unscaled harmonic vibrations, each in one conformer. The entropy of modes under about 100 cm⁻¹ is damped by Grimme's formula. All the methods share these terms.", "rates": "Transition-state theory from the free reactants over each saddle, with Eckart's tunnelling. That is in series with their meeting, as hard spheres 5 Å across, and with the products' parting, by detailed balance with such a meeting (or for a single product, with its falling apart at kT/h). They're forward rates, in the limit of high pressure, with any complex in a steady state. An error of 10 kJ/mol changes one eightfold at 300 °C. The shared entropies' error can be tenfold too, and isn't in the spread."}, "known_errors": ["Against measurements on small molecules, ωB97M-V missed three of our five marks. Its reaction enthalpies are off by 7 kJ/mol on average (8%) in 27 cases with no transition metal, which passed, and by 20 (24%) in 14 with one, which missed. Its 16 rates of abstraction are off threefold on average, which passed. Its 12 other rates are off twentyfold, and their changes between like cases by 106%, which missed. The worst are its only two of transition metals: Ti(NMe2)4 with NH3 is ten million times too slow, for no known reason, and Fe(CO)4 with H2, which changes spin, 20,000 times too fast. Its 20 activation energies are off by 7 kJ/mol (42%), which missed. In that order CCSD(T), which lacks that Ti case, is off by 6%, 16%, elevenfold, eightfold and 21%. Four more cases have no calculated rate. Nearly all the rates are of silanes and germanes, and none is of Mo, W, Ru, Rh or Ir, nor of an exchange between centres, a silylation, an addition to an oxo or a transfer of O.", "In 47 random cases with a rate, most of them small, a separate search from other random starts gave one over ten times higher in 1 (2%), by 300,000 times, and over ten times lower in 2.", "DFT refines only the potential's lowest saddle for a stage, unless that fails. "], "molecules": {"ZrF4": {"spin": "singlet", "reacting_bonds": ["Zr–F 1.90 Å, order 0.92"], "charges_e": ["Zr +1.06"], "dipole_D": 0.01, "symmetry_number": 12}, "SiCl3": {"spin": "doublet", "dipole_D": 0.59, "symmetry_number": 3}, "ZrF3": {"spin": "doublet", "charges_e": ["Zr +0.85"], "dipole_D": 0.03, "symmetry_number": 6}, "SiCl3F": {"spin": "singlet", "reacting_bonds": ["Si–F 1.58 Å, order 1.18"], "charges_e": ["Si +0.42"], "dipole_D": 0.54, "symmetry_number": 3}}, "reaction_enthalpy_at_298_K_kJ_mol": {"ωB97M-V": 0.2, "PW6B95-D3(BJ)": 12.5, "PBE0-D3(BJ)": 17.3, "r²SCAN-D4": 22.9, "CCSD(T)": 5.2, "range": "22.7 kJ/mol, 195% of their mean size", "signs": "too near zero to tell"}, "of_which_zero_point_kJ_mol": 2.0, "reaction_entropy_at_298_K_J_mol_K": 2.8, "ωB97M-V_reaction_free_energy_at_1_bar_kJ_mol": {"100 °C": -0.5, "200 °C": -0.3, "300 °C": 0.0, "400 °C": 0.5}, "paths": [{"whole_spin": "doublet", "tries": 192, "path": "The lowest that one search found. A lower one may exist.", "another_search": "Those tries were in two searches, and the other's path is 2.1 powers of ten slower at 300 °C in ωB97M-V.", "stages": [{"saddle_between": "the reactants' complex and the products' complex, by descents in DFT", "imaginary_mode_cm-1": "112i", "enthalpy_over_the_free_reactants_at_298_K_kJ_mol": {"ωB97M-V": 13.7, "PW6B95-D3(BJ)": 15.0, "PBE0-D3(BJ)": 26.1, "r²SCAN-D4": 18.6, "CCSD(T)": 21.1, "range": "12.4 kJ/mol, 66% of their mean size", "signs": "agree"}, "of_which_zero_point_kJ_mol": 2.1, "entropy_at_298_K_J_mol_K": -166.0, "parting": ["Zr–F 2.29 Å, order 0.26"], "forming": ["Si–F 1.74 Å, order 0.77"], "other_bonds_between_the_two": ["Zr–Cl 2.66 Å, order 0.42", "Zr–Cl 2.71 Å, order 0.39"], "charge_on_the_first_reactants_atoms_e": -0.12, "spin_on_them": 0.09, "structure_Å": "Zr 0.00 0.00 0.00; F 0.10 1.50 1.14; F 1.15 1.12 -1.63; F -1.44 -0.99 0.71; F 1.54 -1.00 0.43; Cl -0.61 1.77 -4.67; Si 0.17 0.74 -3.01; Cl -1.52 1.34 -1.72; Cl -0.14 -1.36 -2.34"}], "lowest_complexes_found": [{"what": "the products' complex", "enthalpy_over_the_free_reactants_at_298_K_kJ_mol": {"ωB97M-V": -31.4, "PW6B95-D3(BJ)": -31.2, "PBE0-D3(BJ)": -18.7, "r²SCAN-D4": -28.1, "range": "12.7 kJ/mol, 46% of their mean size", "signs": "agree"}, "entropy_at_298_K_J_mol_K": -153.7, "parting": ["Zr–F 2.37 Å, order 0.20"], "forming": ["Si–F 1.67 Å, order 0.89"], "other_bonds_between_the_two": ["Zr–Cl 2.82 Å, order 0.29", "Zr–Cl 2.54 Å, order 0.61"], "charge_on_the_first_reactants_atoms_e": -0.11, "spin_on_them": 0.04}, {"what": "the reactants' complex", "enthalpy_over_the_free_reactants_at_298_K_kJ_mol": {"ωB97M-V": -20.7, "PW6B95-D3(BJ)": -20.8, "PBE0-D3(BJ)": -16.0, "r²SCAN-D4": -19.5, "range": "4.8 kJ/mol, 25% of their mean size", "signs": "agree"}, "entropy_at_298_K_J_mol_K": -138.8, "parting": ["Zr–F 1.93 Å, order 0.81"], "forming": ["Si–F 2.81 Å, order 0.05"], "other_bonds_between_the_two": ["Zr–Cl 2.91 Å, order 0.22"], "charge_on_the_first_reactants_atoms_e": -0.18, "spin_on_them": 0.03}]}], "rates": {"°C": [100, 200, 300, 400], "log10_rate_constant_cm3_per_molecule_and_s": {"ωB97M-V": [-17.1, -16.6, -16.2, -15.9], "PW6B95-D3(BJ)": [-17.3, -16.7, -16.3, -16.0], "PBE0-D3(BJ)": [-18.8, -17.9, -17.3, -16.9], "r²SCAN-D4": [-17.8, -17.1, -16.6, -16.3], "CCSD(T)": [-18.1, -17.4, -16.9, -16.5], "range": [1.7, 1.3, 1.1, 1.0]}, "ωB97M-V_log10_chance_per_collision": [-7.5, -7.0, -6.7, -6.4], "ωB97M-V_limited_at_300_°C_by": "a saddle", "ωB97M-V_tunnelling_factor_at_the_highest_saddle": [1.0, 1.0, 1.0, 1.0]}, "run_times": ["search over shapes, conformers and spins, with the learned potential OrbMol-v2, 4 runs (4 to 5 atoms): 13 to 20 s each on 4 vCPUs (AMD EPYC).", "ωB97X-D3(BJ) relaxations and vibrations, and single points in four functionals, in PySCF, 2 runs (5 atoms): 78 to 98 s each on 8 vCPUs (AMD EPYC).", "ωB97X-D3(BJ) relaxations and vibrations, and single points in four functionals, in PySCF (4 atoms): 217 s on 4 vCPUs (AMD EPYC).", "ωB97X-D3(BJ) relaxations and vibrations, and single points in four functionals, in PySCF (4 atoms): 125 s on 16 vCPUs (AMD EPYC).", "search for a reaction's path, with the learned potential OrbMol-v2, 2 runs (9 atoms): 81 to 198 s each on 16 vCPUs (AMD EPYC, Intel Xeon).", "ωB97X-D3(BJ) saddle search and vibrations, and single points in four functionals, in PySCF, 2 runs (9 atoms): 2,301 to 2,634 s each on 16 vCPUs (AMD EPYC).", "ωB97X-D3(BJ) relaxation of a complex, its vibrations, and single points in four functionals, in PySCF, 4 runs (9 atoms): 843 to 1,676 s each on 16 vCPUs (AMD EPYC).", "CCSD(T) in a triple-zeta basis, and MP2 in that and a quadruple-zeta one, in PySCF, 2 runs (9 atoms): 7,972 to 11,092 s each on 32 vCPUs (AMD EPYC).", "CCSD(T) in a triple-zeta basis, and MP2 in that and a quadruple-zeta one, in PySCF, 4 runs (4 to 5 atoms): 151 to 302 s each on 8 vCPUs (AMD EPYC)."]}